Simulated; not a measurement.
{"film": "amorphous In–Zn oxide (In:Zn = 2:1)", "defect": "an added N₂ molecule", "method": "Plane-wave PAW DFT in our DFT code, at the one k-point (¼, ¼, ¼) and at the film's own fixed lattice. r²SCAN found the structures, with the middle of a smooth cutoff at 330 eV in the searches and then at 540 eV. HSE06, DD-PBE0 and HISS are single points at those structures, at 510 eV. DD-PBE0 has 1/ε∞ = 0.246 of exact exchange, by the film's calculated ε∞, and HISS is a double range-separated hybrid. An even number of electrons was relaxed without spin, and then tested for a lower magnetic state in r²SCAN, but not in the hybrids. \"HSE06, relaxed\" is no single point, but has each structure converged again in HSE06. At each charge DFT relaxed starting structures about the site. Where a first round of those gave a form of the wanted sort, with an even number of electrons, a learned potential proposed more. The lowest form of that sort was taken, which needn't be the lowest in the cell. Where hops were searched, it then settled, step by step, into any lower minimum that it reaches with its charge kept, either over less than 0.2 eV or, if that minimum is no hop away, by a way no higher than its lowest hop. The film wasn't annealed about it. Only whole, neutral N₂ was searched. The first starts lay within about 3.5 Å of the chosen O, and were followed wherever they relaxed to. No dispersion correction was added, which would lower a molecule's energy in the film. Its turning and rattling are treated as harmonic vibrations, which is crude in a wide void. A formation energy counts from the free molecule at rest. A site that has no such form, as one that traps nothing, has no value. Two sites that lead to one form count once. Each quantity is over the sites that have it in all the methods shown, if there are at least four, and a method that lacks over a fifth of its sites isn't shown. Any groups are by the metals about the defect's anion, or for a level or a filling about the O that was taken out.", "film's_making": "The film is modelled by 8 cubic, periodic and stoichiometric cells of 168 atoms, with no surface and no hydrogen of their own. A learned potential cooled each from a melt, at 30 K/ps from 1,900 to 700 K, at no pressure. Most compositions were cooled more slowly, but those like this one then tend to crystallise. r²SCAN relaxed the cells to zero pressure, though a cube keeps a shear stress of about 1 GPa, and aged them: it put a vacancy (neutral, and +2) or a proton at each O, or a hydride beside each metal atom, relaxed, undid that and relaxed again, and kept any form that was over 0.04 eV lower with no O–O or metal–metal bond. A wider search can still find lower ones. A sputtered or ALD film isn't made so, and its structure may differ.", "known_errors": {"levels": "At 30 sites of ten such defects in three compositions, r²SCAN's search was repeated with up to twice the starts and other random shakes. Of their 55 forms, 51 kept their energy within 0.05 eV. The other four differed by 0.3 to 0.5 eV (20 to 35% of r²SCAN's mean gap), two each way, so a search can miss a lower form. In cells four times as large, relaxed again in r²SCAN at the lower cutoff and with no new search, 55 formation energies moved by 0.13 eV, and 39 levels by 0.12 (root mean squares; both about 9% of that gap). Those of charged added O, of two holes and of two trapped electrons moved by up to 0.5. At the same structures, 16 r²SCAN levels differed in VASP by 0.04 eV, and 47 formation energies by 0.08 (root mean squares; 3 and 6% of that gap)."}, "lab_check": {"levels": "No energy or level of this defect in an amorphous film was compared with a measurement, so those and their trends with composition are unchecked."}, "density_g/cm³": 6.48, "sites": "8 in 8 cells, each an O that was chosen beside its cell's widest void", "of_which_had_their_hops_searched,_and_so_could_settle_lower": 7, "mean_gap_eV": {"r²SCAN": 0.86, "HSE06": 1.9, "DD-PBE0": 2.55, "HISS": 2.78, "HSE06, relaxed": 1.98}, "the formation energy at charge 0, in eV": {"sites": 7, "mean": {"r²SCAN": 1.15, "HSE06": 1.53, "DD-PBE0": 1.51, "HISS": 1.35, "HSE06, relaxed": 1.53}, "standard_deviation": {"r²SCAN": 0.36, "HSE06": 0.39, "DD-PBE0": 0.38, "HISS": 0.4, "HSE06, relaxed": 0.38}, "least": {"r²SCAN": 0.44, "HSE06": 0.77, "DD-PBE0": 0.75, "HISS": 0.61, "HSE06, relaxed": 0.76}, "most": {"r²SCAN": 1.65, "HSE06": 2.0, "DD-PBE0": 1.98, "HISS": 1.84, "HSE06, relaxed": 1.97}}}